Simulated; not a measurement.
{"series": "Interstitials at the I1 stacking fault on (0 0 0 1) in hcp Ru", "what_changes": "the guest", "about": "These values are gathered from the members' own records, and the series may have further members that aren't given here. A pair of members is compared in the methods that have both. The methods disagree on it if two put it in opposite orders, each by more than any stated margin, and it's otherwise too close to tell if one is within that margin. Signs are counted likewise. A percentage is null where the mean size is within the margin. Agreement between methods doesn't show that they're right.", "quantities": [{"quantity": "the segregation energy on the lowest site found in the fault's own layers, in eV", "methods_and_checks": ["Each energy is against a site far from the fault, and is negative where the fault binds the guest. r²SCAN relaxed a member in our DFT code, with plane waves and PAW, and any other functional is a single point on that structure, scaled to its own volume but for HSE06 and TASK. These segregation energies haven't been checked against measurements."], "members": [{"member": "interstitial H", "r2SCAN": -0.084, "PBEsol": -0.082, "RPBE": -0.077}, {"member": "interstitial B", "r2SCAN": -0.854, "PBEsol": -0.819, "RPBE": -0.773}, {"member": "interstitial C", "r2SCAN": -0.901, "PBEsol": -0.864, "RPBE": -0.813}, {"member": "interstitial N", "r2SCAN": -0.937, "PBEsol": -0.905, "RPBE": -0.856, "r2SCAN in VASP": -0.936}, {"member": "interstitial O", "r2SCAN": -0.837, "PBEsol": -0.792, "RPBE": -0.759}, {"member": "interstitial F", "r2SCAN": -1.392, "PBEsol": -1.328, "RPBE": -1.282}], "agreement": {"margin": 0.01, "all methods": {"on_each_member's_sign": {"agree": 6, "disagree": 0}, "on_each_pair's_order": {"agree": 15, "disagree": 0}}, "PBEsol against r2SCAN": {"on_each_member's_sign": {"agree": 6, "disagree": 0}, "on_each_pair's_order": {"agree": 15, "disagree": 0}, "mean_difference": 0.0358, "mean_absolute_difference_as_percent_of_the_mean_size": 4.3, "mean_absolute_difference_in_changes_between_members_as_percent_of_their_mean_size": 5.1}, "RPBE against r2SCAN": {"on_each_member's_sign": {"agree": 6, "disagree": 0}, "on_each_pair's_order": {"agree": 15, "disagree": 0}, "mean_difference": 0.0742, "mean_absolute_difference_as_percent_of_the_mean_size": 8.9, "mean_absolute_difference_in_changes_between_members_as_percent_of_their_mean_size": 7.9}}}]}